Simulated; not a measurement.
{"material": "F-43m ZnS(110) on F-43m SiC(110)", "family": "junctions of semiconductors and insulators", "design": {"substrate": "SiC", "film": "ZnS", "fit": 1}, "method": "One abrupt interface between two stoichiometric slabs in vacuum, at 0 K, with the film strained to the substrate. Indices are on the axes of each space group's standard setting. Each crystal was relaxed beforehand in r²SCAN+rVV10 in VASP. The learned potential PET-MAD ranked its faces and endings, and with D3 chose the arrangement, and but for magnetic metals and some other magnets set the film's thinning and inner displacements and each slab's far face, which DFT holds as they are. r²SCAN+rVV10 in our DFT code (PAW, 480 eV, dipole correction) relaxed up to 6 Å on each side of the interface, and the same atoms of each slab alone, for up to three pairs of endings. The values are those of the pair with the highest work of separation less the cost of its two cuts, which is the potential's less what the bare slabs gain in DFT. Band edges are those of the unstrained bulk crystals in HSE06, plus any spin–orbit shift from r²SCAN in VASP, lined up by the atoms' potentials in each slab's middle, and followed to the interface along any field there.", "check_against_measurements": {"summary": "The valence offsets were compared with published measurements on 103 pairs, whatever face was measured, and the conduction offsets on 40, many of them derived from measured gaps. They were 0.91 and 0.93 eV off (root mean square). Half of the valence offsets were within 0.38 eV, but 19 missed by over 1 eV, and the worst by 3.9 eV. Sorted afterwards, those with a face that is said to be made neutral by a partly filled plane, or with a warning of a field, did no better than predicting no change, and those with a gap of over 6 eV were about 1.2 eV off. The work and the dipole are unchecked. About a fifth of the library was added after this comparison: most of its magnets, ordered alloys and semimetals, every crystal of over 24 atoms, and those with Pr, Nd or a noble gas.", "properties": {"valence offset": {"bar": "missed, with a mean error in a change of 0.92 eV, against a bar of 0.35 and 1.76 for predicting no change", "least_change_taken_as_resolved": "0.95 eV"}, "conduction offset": {"bar": "missed, with a mean error in a change of 0.70 eV, against a bar of 0.35 and 1.42 for predicting no change", "least_change_taken_as_resolved": "0.95 eV"}}}, "known_limit": "Our DFT code often warns that a k-mesh, which is shifted off Γ, lacks the crystal's symmetry. For 107 bulk crystals with that warning, the HSE06 gaps were within 0.1 eV of VASP's. Its effect on the slabs is untested.", "warnings": ["Nothing tests how far the two crystals would react in time, or whether this interface could be grown. Other faces, endings or oxygen contents can give very different values."], "caution": "Some of these results are doubtful; see the notes after them.", "substrate": {"formula": "SiC", "space_group": "F-43m", "lattice_lengths_A": [4.35, 4.35, 4.35], "face": "(110)", "cells_in_the_ending": 1, "outer_planes_before_relaxing": "SiC, SiC at 1.5 Å", "on_the_relaxed_bare_face": "each element's outermost atom lies at a depth of 0.0 Å for C and 0.2 Å for Si", "hse06_gap_eV": 2.22, "r2scan_rvv10_gap_without_spin_orbit_coupling_eV": 1.68, "spin_orbit_coupling_included": false, "bare_ionisation_energy_eV": 6.72, "bare_electron_affinity_eV": 4.5}, "film": {"formula": "ZnS", "space_group": "F-43m", "lattice_lengths_A": [5.37, 5.37, 5.37], "face": "(110)", "cells_in_the_ending": 1, "outer_planes_before_relaxing": "ZnS, ZnS at 1.9 Å", "on_the_relaxed_bare_face": "each element's outermost atom lies at a depth of 0.0 Å for S and 0.6 Å for Zn", "note": "The lattice lengths are the unstrained crystal's, and the bare levels the strained film's.", "hse06_gap_eV": 3.4, "r2scan_rvv10_gap_without_spin_orbit_coupling_eV": 2.7, "spin_orbit_coupling_included": true, "bare_ionisation_energy_eV": 6.78, "bare_electron_affinity_eV": 3.38}, "fit": "2 cells of ZnS(110) on 3 of SiC(110), with [001] along [1-1-2], in 40.1 Å² and 112 atoms; the film is strained by −0.8% and −0.8% in the plane and +0.7% along its normal", "values": {"valence_offset_eV": -0.49, "conduction_offset_eV": 0.69, "work_of_separation_J_per_m2": 1.63, "shortest_distance_across_A": 1.87, "interface_dipole_eV": -0.43, "alignment": "straddling (type I), with the lower conduction edge in SiC and the higher valence edge in SiC"}, "standard_errors": {}, "definitions": {"valence_offset_eV": "The film's valence edge less the substrate's.", "conduction_offset_eV": "The film's conduction edge less the substrate's.", "work_of_separation_J_per_m2": "The energy to part the interface into two relaxed slabs, with the film still strained.", "shortest_distance_across_A": "The shortest distance between an atom of the substrate and one of the film.", "interface_dipole_eV": "How far joining raises the film's levels against the substrate's, from where a common vacuum level puts them."}, "search": ["the learned potential PET-MAD, with D3's dispersion, relaxed 32 placings, and has a work of separation of 1.55 J/m² for this one", "SiC ends, before relaxing and in one cell of its face, in SiC, SiC at 1.5 Å", "ZnS ends, before relaxing and in one cell of its face, in ZnS, ZnS at 1.9 Å"], "other_endings": [], "bonding": "shortest distance across 1.87 Å (S–C, the film's atom first); contacts within 1.17 times their covalent radii and 0.7 Å of both atoms' shortest: S–C 2.5 per nm² at 1.87 Å, Zn–C 5.0 per nm² at 1.97–2.13 Å, S–Si 2.5 per nm² at 2.19 Å, Zn–Si 2.5 per nm² at 2.39 Å", "structure": {"cell_A": [[3.076, 4.35, 0.0], [-6.152, 4.35, 0.0], [0.0, 0.0, 50.4]], "symbols": "Si C Si C Si C Si C Si C Si C Si C Si C Si C Si C Si C Si C Si C Si C Si C Si C Si C Si C Si C Si C Si C Si C Si C Si C Si C Si C Si C Si C Si C Si C Si C Si C Si C Si C Si C Si C Zn S Zn S Zn S Zn S Zn S Zn S Zn S Zn S Zn S Zn S Zn S Zn S Zn S Zn S Zn S Zn S Zn S Zn S Zn S Zn S", "substrate_atoms": 72, "positions_from_the_learned_potential_A": [[-1.54, 6.3, 7.47], [-3.08, 5.48, 7.24], [-3.08, 4.35, 8.71], [-4.62, 3.29, 8.74], [-1.54, 6.52, 10.31], [-3.08, 5.43, 10.29], [-3.08, 4.35, 11.83], [-4.62, 3.27, 11.83], [-1.54, 6.53, 13.37], [-3.08, 5.44, 13.37], [-3.08, 4.35, 14.91], [-1.54, 7.61, 14.91], [-1.54, 6.53, 16.44], [-3.08, 5.44, 16.44], [-3.08, 4.35, 17.98], [-1.54, 7.61, 17.98], [-1.54, 6.52, 19.52], [-3.08, 5.43, 19.54], [-3.09, 4.34, 21.07], [-1.55, 7.61, 21.06], [-1.57, 6.52, 22.6], [-3.07, 5.4, 22.67], [-3.12, 4.19, 24.16], [-1.59, 7.58, 24.17], [-4.62, 6.3, 7.47], [-0.0, 1.13, 7.24], [-0.0, 0.0, 8.71], [1.54, 3.29, 8.74], [-4.62, 6.52, 10.31], [-0.0, 1.08, 10.29], [-0.0, 0.0, 11.83], [1.54, 3.27, 11.83], [-4.61, 6.53, 13.37], [0.0, 1.09, 13.37], [-6.15, 4.35, 14.91], [1.54, 3.26, 14.91], [1.54, 2.18, 16.44], [0.0, 1.09, 16.44], [-6.15, 4.35, 17.98], [1.54, 3.26, 17.98], [-4.61, 6.53, 19.52], [0.0, 1.1, 19.51], [-6.14, 4.35, 21.02], [1.55, 3.26, 21.06], [1.55, 2.2, 22.62], [0.03, 1.12, 22.56], [-3.09, 8.65, 23.99], [1.51, 3.4, 24.06], [-1.54, 1.95, 7.47], [-0.0, 5.48, 7.24], [-0.0, 4.35, 8.71], [-1.54, 3.29, 8.74], [-1.54, 2.17, 10.31], [-0.0, 5.43, 10.29], [-0.0, 4.35, 11.83], [-1.54, 3.27, 11.83], [-1.54, 2.18, 13.37], [0.0, 5.44, 13.37], [0.0, 4.35, 14.91], [-1.54, 3.26, 14.91], [-1.54, 2.18, 16.44], [0.0, 5.44, 16.44], [0.0, 4.35, 17.98], [-1.54, 3.26, 17.98], [-1.54, 2.18, 19.51], [0.0, 5.44, 19.51], [0.0, 4.35, 21.04], [-1.54, 3.27, 21.04], [-1.53, 2.15, 22.54], [-0.02, 5.47, 22.54], [-0.03, 4.44, 24.11], [-1.47, 3.18, 24.12], [-1.59, 1.55, 42.59], [-0.67, 6.12, 43.16], [1.71, 2.96, 41.2], [-0.61, 2.94, 41.09], [-1.38, 1.85, 39.18], [2.46, 4.01, 39.23], [-1.37, 5.13, 37.3], [-0.61, 2.94, 37.3], [-1.37, 1.86, 35.38], [-0.61, 6.2, 35.39], [1.71, 2.95, 33.47], [-0.61, 2.94, 33.47], [-1.37, 1.86, 31.56], [2.47, 4.03, 31.56], [1.72, 2.97, 29.66], [-0.59, 2.93, 29.61], [-1.42, 1.76, 27.79], [2.44, 3.94, 27.67], [1.5, 2.66, 25.88], [-0.87, 1.97, 25.44], [-4.67, 3.73, 42.59], [2.41, 3.95, 43.16], [-1.37, 5.13, 41.2], [-3.69, 5.12, 41.09], [-4.45, 4.03, 39.18], [-0.62, 6.19, 39.23], [1.71, 2.95, 37.3], [-3.69, 5.12, 37.3], [-4.45, 4.04, 35.38], [2.47, 4.03, 35.39], [-1.37, 5.13, 33.47], [-3.69, 5.12, 33.47], [-4.45, 4.04, 31.56], [-0.61, 6.2, 31.56], [-1.4, 5.11, 29.67], [-3.7, 5.14, 29.68], [-4.45, 4.01, 27.82], [-0.58, 6.24, 27.82], [-1.07, 6.05, 25.54], [-3.26, 5.16, 26.11]], "relaxed_positions_A": [[-1.54, 6.3, 7.47], [-3.08, 5.48, 7.24], [-3.08, 4.35, 8.71], [-4.62, 3.29, 8.74], [-1.54, 6.52, 10.31], [-3.08, 5.43, 10.29], [-3.08, 4.35, 11.83], [-4.62, 3.27, 11.83], [-1.54, 6.53, 13.37], [-3.08, 5.44, 13.37], [-3.08, 4.35, 14.91], [-1.54, 7.61, 14.91], [-1.54, 6.53, 16.44], [-3.08, 5.44, 16.44], [-3.08, 4.35, 17.98], [-1.54, 7.61, 17.98], [-1.54, 6.52, 19.52], [-3.08, 5.43, 19.54], [-3.08, 4.34, 21.09], [-1.55, 7.61, 21.06], [-1.56, 6.52, 22.62], [-3.06, 5.4, 22.68], [-3.11, 4.19, 24.18], [-1.58, 7.58, 24.18], [-4.62, 6.3, 7.47], [-0.0, 1.13, 7.24], [-0.0, 0.0, 8.71], [1.54, 3.29, 8.74], [-4.62, 6.52, 10.31], [-0.0, 1.08, 10.29], [-0.0, 0.0, 11.83], [1.54, 3.27, 11.83], [-4.61, 6.53, 13.37], [0.0, 1.09, 13.37], [-6.15, 4.35, 14.91], [1.54, 3.26, 14.91], [1.54, 2.18, 16.44], [0.0, 1.09, 16.44], [-6.15, 4.35, 17.98], [1.54, 3.26, 17.98], [-4.61, 6.53, 19.52], [0.0, 1.09, 19.52], [-6.14, 4.35, 21.04], [1.55, 3.26, 21.06], [1.56, 2.2, 22.64], [0.04, 1.11, 22.57], [-3.09, 8.64, 24.0], [1.52, 3.4, 24.07], [-1.54, 1.95, 7.47], [-0.0, 5.48, 7.24], [-0.0, 4.35, 8.71], [-1.54, 3.29, 8.74], [-1.54, 2.17, 10.31], [-0.0, 5.43, 10.29], [-0.0, 4.35, 11.83], [-1.54, 3.27, 11.83], [-1.54, 2.18, 13.37], [0.0, 5.44, 13.37], [0.0, 4.35, 14.91], [-1.54, 3.26, 14.91], [-1.54, 2.18, 16.44], [0.0, 5.44, 16.44], [0.0, 4.35, 17.98], [-1.54, 3.26, 17.98], [-1.54, 2.18, 19.51], [0.0, 5.43, 19.51], [0.0, 4.35, 21.05], [-1.54, 3.27, 21.06], [-1.53, 2.14, 22.56], [-0.01, 5.46, 22.54], [-0.02, 4.45, 24.13], [-1.47, 3.18, 24.14], [-1.61, 1.58, 42.62], [-0.69, 6.15, 43.19], [1.69, 2.98, 41.23], [-0.63, 2.97, 41.12], [-1.4, 1.88, 39.21], [2.44, 4.04, 39.26], [-1.39, 5.15, 37.32], [-0.63, 2.97, 37.32], [-1.39, 1.89, 35.41], [-0.63, 6.23, 35.41], [1.69, 2.98, 33.5], [-0.63, 2.97, 33.5], [-1.39, 1.89, 31.59], [2.45, 4.05, 31.59], [1.71, 3.0, 29.68], [-0.61, 2.95, 29.64], [-1.43, 1.79, 27.81], [2.42, 3.96, 27.69], [1.5, 2.64, 25.89], [-0.89, 2.02, 25.48], [-4.69, 3.75, 42.62], [2.39, 3.97, 43.19], [-1.39, 5.16, 41.23], [-3.71, 5.14, 41.12], [-4.47, 4.05, 39.21], [-0.64, 6.21, 39.26], [1.69, 2.98, 37.32], [-3.71, 5.14, 37.32], [-4.47, 4.07, 35.41], [2.45, 4.05, 35.41], [-1.39, 5.15, 33.5], [-3.71, 5.14, 33.5], [-4.47, 4.07, 31.59], [-0.63, 6.23, 31.59], [-1.42, 5.12, 29.68], [-3.72, 5.17, 29.71], [-4.47, 4.05, 27.83], [-0.6, 6.28, 27.87], [-1.04, 6.06, 25.57], [-3.25, 5.17, 26.14]], "largest_force_eV_per_A": 0.026}, "notes_on_the_results": {"warnings": ["Alone, the slab of SiC has states deep in its gap, as a face that isn't fully reconstructed does. Its bare levels, the dipole and the work may therefore be far from a real surface's, and so may the line-up where the crystals hardly bond."]}, "run_times": ["structure search with the learned potential PET-MAD and D3 (112 atoms): 232 s on 16 vCPUs (Intel Xeon).", "r²SCAN+rVV10 potentials and edges of a bulk crystal in our DFT code, 2 runs (2 atoms): 4 to 6 s each on 16 vCPUs (AMD EPYC, Intel Xeon).", "HSE06 band edges of a bulk crystal in our DFT code, 2 runs (2 atoms): 8 to 9 s each on 16 vCPUs (Intel Xeon).", "r²SCAN+rVV10 relaxation of a slab in our DFT code, 3 runs (40 to 112 atoms): 18 to 149 s each on 16 vCPUs (AMD EPYC).", "r²SCAN+rVV10 single point of a slab in our DFT code, 3 runs (40 to 112 atoms): 26 to 76 s each on 16 vCPUs (AMD EPYC)."]}